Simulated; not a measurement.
{"material": "P6₃/mmc CuScO₂(10-10) on Fdd2 PtF₄(110)", "family": "junctions of semiconductors and insulators", "design": {"substrate": "PtF4", "film": "CuScO2", "fit": 1}, "method": "One abrupt interface between two stoichiometric slabs in vacuum, at 0 K, with the film strained to the substrate. Indices are on the axes of each space group's standard setting. Each crystal was relaxed beforehand in r²SCAN+rVV10 in VASP. The learned potential PET-MAD ranked its faces and endings, and with D3 chose the arrangement, and but for magnetic metals and some other magnets set the film's thinning and inner displacements and each slab's far face, which DFT holds as they are. r²SCAN+rVV10 in our DFT code (PAW, 480 eV, dipole correction) relaxed up to 6 Å on each side of the interface, and the same atoms of each slab alone, for up to three pairs of endings. The values are those of the pair with the highest work of separation less the cost of its two cuts, which is the potential's less what the bare slabs gain in DFT. Band edges are those of the unstrained bulk crystals in HSE06, plus any spin–orbit shift from r²SCAN in VASP, lined up by the atoms' potentials in each slab's middle, and followed to the interface along any field there.", "check_against_measurements": {"summary": "The valence offsets were compared with published measurements on 103 pairs, whatever face was measured, and the conduction offsets on 40, many of them derived from measured gaps. They were 0.91 and 0.93 eV off (root mean square). Half of the valence offsets were within 0.38 eV, but 19 missed by over 1 eV, and the worst by 3.9 eV. Sorted afterwards, those with a face that is said to be made neutral by a partly filled plane, or with a warning of a field, did no better than predicting no change, and those with a gap of over 6 eV were about 1.2 eV off. The work and the dipole are unchecked. About a fifth of the library was added after this comparison: most of its magnets, ordered alloys and semimetals, every crystal of over 24 atoms, and those with Pr, Nd or a noble gas.", "properties": {"valence offset": {"bar": "missed, with a mean error in a change of 0.92 eV, against a bar of 0.35 and 1.76 for predicting no change", "least_change_taken_as_resolved": "0.95 eV"}, "conduction offset": {"bar": "missed, with a mean error in a change of 0.70 eV, against a bar of 0.35 and 1.42 for predicting no change", "least_change_taken_as_resolved": "0.95 eV"}}}, "warnings": ["Nothing tests how far the two crystals would react in time, or whether this interface could be grown. Other faces, endings or oxygen contents can give very different values."], "caution": "Some of these results are doubtful; see the notes after them.", "substrate": {"formula": "PtF4", "space_group": "Fdd2", "lattice_lengths_A": [9.236, 9.595, 5.534], "face": "(110)", "cells_in_the_ending": 1, "outer_planes_before_relaxing": "F, F at 0.6 Å, Pt₂F₂ at 1.8 Å, F₂ at 2.2 Å (the cut goes through a plane of F₂, and leaves it partly filled, with F)", "on_the_relaxed_bare_face": "each element's outermost atom lies at a depth of 0.0 Å for F and 1.9 Å for Pt", "hse06_gap_eV": 3.3, "r2scan_rvv10_gap_without_spin_orbit_coupling_eV": 1.82, "spin_orbit_coupling_included": true, "bare_ionisation_energy_eV": 9.98, "bare_electron_affinity_eV": 6.68}, "film": {"formula": "CuScO2", "space_group": "P6_3/mmc", "lattice_lengths_A": [3.212, 3.212, 11.378], "face": "(10-10)", "cells_in_the_ending": 1, "outer_planes_before_relaxing": "CuO₂, Sc₂ at 0.9 Å, CuO₂ at 1.9 Å, CuO₂ at 2.8 Å", "on_the_relaxed_bare_face": "each element's outermost atom lies at a depth of 0.0 Å for O, 0.0 Å for Cu and 0.9 Å for Sc", "note": "The lattice lengths are the unstrained crystal's, and the bare levels the strained film's.", "hse06_gap_eV": 3.65, "r2scan_rvv10_gap_without_spin_orbit_coupling_eV": 2.55, "spin_orbit_coupling_included": true, "bare_ionisation_energy_eV": 5.83, "bare_electron_affinity_eV": 2.18}, "fit": "2 cells of CuScO₂(10-10) on 2 of PtF₄(110), with [1-210] along [1-10], in 73.7 Å² and 232 atoms; the film is strained by +3.6% and −2.7% in the plane and +0.3% along its normal", "values": {"valence_offset_eV": 1.11, "conduction_offset_eV": 1.46, "work_of_separation_J_per_m2": 1.31, "shortest_distance_across_A": 2.01, "interface_dipole_eV": -3.04, "alignment": "staggered (type II), with the lower conduction edge in PtF₄ and the higher valence edge in CuScO₂"}, "standard_errors": {}, "definitions": {"valence_offset_eV": "The film's valence edge less the substrate's.", "conduction_offset_eV": "The film's conduction edge less the substrate's.", "work_of_separation_J_per_m2": "The energy to part the interface into two relaxed slabs, with the film still strained.", "shortest_distance_across_A": "The shortest distance between an atom of the substrate and one of the film.", "interface_dipole_eV": "How far joining raises the film's levels against the substrate's, from where a common vacuum level puts them."}, "search": ["the learned potential PET-MAD, with D3's dispersion, relaxed 32 placings, and has a work of separation of 1.48 J/m² for this one", "PtF₄ ends, before relaxing and in one cell of its face, in F, F at 0.6 Å, Pt₂F₂ at 1.8 Å, F₂ at 2.2 Å (the cut goes through a plane of F₂, and leaves it partly filled, with F)", "CuScO₂ ends, before relaxing and in one cell of its face, in CuO₂, Sc₂ at 0.9 Å, CuO₂ at 1.9 Å, CuO₂ at 2.8 Å"], "other_endings": [], "bonding": "shortest distance across 2.01 Å (Sc–F, the film's atom first); contacts within 1.17 times their covalent radii and 0.7 Å of both atoms' shortest: Sc–F 5.4 per nm² at 2.01–2.21 Å, O–Pt 1.4 per nm² at 2.04 Å, Cu–F 1.4 per nm² at 2.17 Å", "structure": {"cell_A": [[0.0, 6.659, 0.0], [-11.067, 0.0, 0.0], [0.0, 0.0, 53.76]], "symbols": "F F F F Pt Pt F F F F F F F F Pt Pt F F F F F F F F Pt Pt F F F F F F F F Pt Pt F F F F F F F F Pt Pt F F F F F F F F Pt Pt F F F F F F F F Pt Pt F F F F F F F F Pt Pt F F F F F F F F Pt Pt F F F F F F F F Pt Pt F F F F F F F F Pt Pt F F F F F F F F Pt Pt F F F F Cu O O Sc Sc Cu O O Cu O O Sc Sc Cu O O Cu O O Sc Sc Cu O O Cu O O Sc Sc Cu O O Cu O O Sc Sc Cu O O Cu O O Sc Sc Cu O O Cu O O Sc Sc Cu O O Cu O O Sc Sc Cu O O Cu O O Sc Sc Cu O O Cu O O Sc Sc Cu O O Cu O O Sc Sc Cu O O Cu O O Sc Sc Cu O O Cu O O Sc Sc Cu O O Cu O O Sc Sc Cu O O", "substrate_atoms": 120, "positions_from_the_learned_potential_A": [[-1.41, 5.76, 7.1], [-2.29, 2.82, 7.17], [-0.11, 0.72, 8.78], [-2.84, 0.7, 8.72], [-2.76, 2.65, 8.94], [-1.37, 6.0, 8.96], [-2.84, 4.6, 9.14], [-0.09, 4.63, 9.15], [-1.69, 2.45, 10.48], [-4.15, 2.5, 10.48], [-1.44, 6.28, 10.97], [-4.26, 6.31, 11.04], [-2.88, 4.17, 12.19], [-0.09, 4.18, 12.13], [-0.02, 6.12, 12.39], [-4.15, 2.81, 12.41], [-0.09, 1.42, 12.62], [-2.87, 1.46, 12.7], [-4.29, 5.94, 13.78], [-1.5, 5.94, 13.79], [-4.27, 3.15, 14.34], [-1.52, 3.16, 14.35], [-0.14, 0.99, 15.47], [-2.89, 1.0, 15.47], [-2.8, 2.95, 15.73], [-1.41, 6.28, 15.73], [-2.89, 4.9, 15.99], [-0.14, 4.91, 15.99], [-1.52, 2.74, 17.11], [-4.27, 2.74, 17.12], [-1.5, 6.61, 17.67], [-4.29, 6.62, 17.68], [-2.9, 4.44, 18.79], [-0.12, 4.45, 18.8], [-0.03, 6.4, 19.06], [-4.18, 3.08, 19.06], [-0.12, 1.7, 19.32], [-2.9, 1.71, 19.32], [-4.29, 6.19, 20.43], [-1.5, 6.2, 20.44], [-4.27, 3.41, 21.0], [-1.52, 3.41, 21.01], [-0.22, 1.28, 22.07], [-2.94, 1.3, 22.09], [-2.8, 3.23, 22.38], [-1.49, 6.58, 22.35], [-2.91, 5.17, 22.65], [-0.18, 5.24, 22.56], [-1.51, 3.06, 23.73], [-4.23, 3.0, 23.83], [-1.7, 0.29, 24.21], [-4.41, 0.28, 24.44], [-2.87, 4.71, 25.58], [-0.23, 4.98, 25.1], [-0.05, 0.22, 25.71], [-4.11, 3.3, 25.76], [-0.32, 2.17, 25.83], [-2.78, 2.0, 26.05], [-4.2, 0.17, 27.39], [-4.02, 3.7, 27.69], [-6.94, 5.76, 7.1], [-7.83, 2.82, 7.17], [-5.64, 0.72, 8.78], [-8.38, 0.7, 8.72], [-8.3, 2.65, 8.94], [-6.9, 6.0, 8.96], [-8.37, 4.6, 9.14], [-5.62, 4.63, 9.15], [-7.22, 2.45, 10.48], [-9.69, 2.5, 10.48], [-6.97, 6.28, 10.97], [-9.8, 6.31, 11.04], [-8.42, 4.17, 12.19], [-5.62, 4.18, 12.13], [-5.55, 6.12, 12.39], [-9.68, 2.81, 12.41], [-5.63, 1.42, 12.62], [-8.41, 1.46, 12.7], [-9.82, 5.94, 13.78], [-7.04, 5.94, 13.79], [-9.8, 3.15, 14.34], [-7.05, 3.16, 14.35], [-5.67, 0.99, 15.47], [-8.42, 1.0, 15.47], [-8.33, 2.95, 15.73], [-6.95, 6.28, 15.73], [-8.42, 4.9, 15.99], [-5.67, 4.91, 15.99], [-7.05, 2.74, 17.11], [-9.8, 2.74, 17.12], [-7.04, 6.61, 17.67], [-9.82, 6.62, 17.68], [-8.44, 4.44, 18.79], [-5.65, 4.45, 18.8], [-5.56, 6.4, 19.06], [-9.71, 3.08, 19.06], [-5.65, 1.7, 19.32], [-8.44, 1.71, 19.32], [-9.82, 6.19, 20.43], [-7.04, 6.2, 20.44], [-9.8, 3.41, 21.0], [-7.05, 3.41, 21.01], [-5.64, 1.19, 22.17], [-8.36, 1.24, 22.16], [-8.3, 3.2, 22.4], [-6.91, 6.49, 22.43], [-8.4, 5.13, 22.69], [-5.64, 5.13, 22.66], [-7.06, 3.01, 23.8], [-9.69, 3.01, 23.84], [-6.96, 6.63, 24.47], [-9.99, 0.36, 24.21], [-8.75, 5.01, 25.9], [-5.62, 4.63, 25.63], [-5.53, 6.58, 25.93], [-10.06, 3.6, 25.69], [-5.61, 1.9, 26.01], [-8.77, 2.28, 26.29], [-1.08, 0.18, 27.48], [-11.05, 4.16, 27.27], [-2.85, 5.7, 46.64], [-4.66, 5.7, 46.65], [-1.05, 5.69, 46.66], [-5.42, 4.03, 45.79], [-0.29, 4.03, 45.79], [-8.39, 5.7, 44.77], [-6.6, 5.7, 44.92], [-10.19, 5.69, 44.92], [-2.86, 4.03, 43.92], [-4.66, 4.03, 43.92], [-1.06, 4.03, 43.92], [-5.68, 5.7, 43.04], [-0.04, 5.69, 43.04], [-8.39, 4.03, 42.14], [-6.6, 4.03, 42.12], [-10.19, 4.03, 42.12], [-2.86, 5.7, 41.2], [-4.66, 5.7, 41.19], [-1.06, 5.69, 41.2], [-5.62, 4.03, 40.27], [-0.09, 4.03, 40.27], [-8.39, 5.7, 39.34], [-6.59, 5.69, 39.35], [-10.19, 5.7, 39.35], [-2.86, 4.04, 38.41], [-4.66, 4.03, 38.4], [-1.06, 4.03, 38.41], [-5.62, 5.7, 37.48], [-0.09, 5.69, 37.48], [-8.39, 0.71, 36.55], [-6.59, 0.7, 36.56], [-10.19, 0.7, 36.56], [-2.86, 5.7, 35.62], [-4.66, 5.7, 35.61], [-1.06, 5.69, 35.62], [-5.62, 4.03, 34.69], [-0.09, 4.03, 34.69], [-8.39, 5.7, 33.76], [-6.59, 5.69, 33.77], [-10.19, 5.7, 33.77], [-2.9, 4.03, 32.82], [-4.7, 4.04, 32.82], [-1.11, 4.02, 32.91], [-5.63, 5.72, 31.84], [-0.13, 5.68, 31.94], [-8.4, 0.72, 30.97], [-6.58, 0.71, 30.89], [-10.2, 0.68, 31.18], [-2.84, 5.64, 30.13], [-4.65, 5.72, 30.01], [-1.05, 5.59, 30.11], [-5.6, 4.05, 29.02], [-10.87, 4.0, 29.28], [-8.25, 5.84, 27.97], [-6.44, 5.99, 27.76], [-9.79, 5.72, 28.88], [-2.85, 2.37, 46.64], [-4.66, 2.37, 46.65], [-1.05, 2.36, 46.66], [-5.42, 0.7, 45.79], [-0.29, 0.7, 45.79], [-8.39, 2.37, 44.77], [-6.6, 2.37, 44.92], [-10.19, 2.36, 44.92], [-2.86, 0.7, 43.92], [-4.66, 0.7, 43.92], [-1.06, 0.7, 43.92], [-5.68, 2.37, 43.04], [-0.04, 2.36, 43.04], [-8.39, 0.7, 42.14], [-6.6, 0.7, 42.12], [-10.19, 0.7, 42.12], [-2.86, 2.37, 41.2], [-4.66, 2.37, 41.19], [-1.06, 2.36, 41.2], [-5.62, 0.7, 40.27], [-0.09, 0.7, 40.27], [-8.39, 2.37, 39.34], [-6.59, 2.36, 39.35], [-10.19, 2.37, 39.35], [-2.86, 0.71, 38.41], [-4.66, 0.7, 38.4], [-1.06, 0.7, 38.41], [-5.62, 2.37, 37.48], [-0.09, 2.36, 37.48], [-8.39, 4.04, 36.55], [-6.59, 4.03, 36.56], [-10.19, 4.03, 36.56], [-2.86, 2.37, 35.62], [-4.66, 2.37, 35.61], [-1.06, 2.36, 35.62], [-5.62, 0.7, 34.69], [-0.09, 0.7, 34.69], [-8.39, 2.37, 33.76], [-6.59, 2.36, 33.77], [-10.19, 2.37, 33.77], [-2.9, 0.71, 32.82], [-4.7, 0.72, 32.82], [-1.12, 0.68, 32.91], [-5.65, 2.39, 31.85], [-0.14, 2.33, 31.93], [-8.36, 4.02, 31.09], [-6.57, 4.08, 30.9], [-10.15, 4.0, 31.23], [-2.81, 2.44, 30.2], [-4.59, 2.42, 30.09], [-1.04, 2.38, 30.1], [-5.51, 0.8, 29.04], [-11.03, 0.62, 29.16], [-8.26, 2.26, 28.35], [-6.49, 2.43, 28.38], [-10.0, 2.25, 28.73]], "relaxed_positions_A": [[-1.41, 5.76, 7.1], [-2.29, 2.82, 7.17], [-0.11, 0.72, 8.78], [-2.84, 0.7, 8.72], [-2.76, 2.65, 8.94], [-1.37, 6.0, 8.96], [-2.84, 4.6, 9.14], [-0.09, 4.63, 9.15], [-1.69, 2.45, 10.48], [-4.15, 2.5, 10.48], [-1.44, 6.28, 10.97], [-4.26, 6.31, 11.04], [-2.88, 4.17, 12.19], [-0.09, 4.18, 12.13], [-0.02, 6.12, 12.39], [-4.15, 2.81, 12.41], [-0.09, 1.42, 12.62], [-2.87, 1.46, 12.7], [-4.29, 5.94, 13.78], [-1.5, 5.94, 13.79], [-4.27, 3.15, 14.34], [-1.52, 3.16, 14.35], [-0.14, 0.99, 15.47], [-2.89, 1.0, 15.47], [-2.8, 2.95, 15.73], [-1.41, 6.28, 15.73], [-2.89, 4.9, 15.99], [-0.14, 4.91, 15.99], [-1.52, 2.74, 17.11], [-4.27, 2.74, 17.12], [-1.5, 6.61, 17.67], [-4.29, 6.62, 17.68], [-2.9, 4.44, 18.79], [-0.12, 4.45, 18.8], [-0.03, 6.4, 19.06], [-4.18, 3.08, 19.06], [-0.12, 1.7, 19.32], [-2.9, 1.71, 19.32], [-4.29, 6.19, 20.43], [-1.5, 6.2, 20.44], [-4.27, 3.41, 21.0], [-1.52, 3.41, 21.01], [-0.21, 1.28, 22.11], [-2.92, 1.31, 22.11], [-2.8, 3.25, 22.37], [-1.48, 6.58, 22.36], [-2.92, 5.19, 22.64], [-0.19, 5.24, 22.56], [-1.54, 3.09, 23.75], [-4.27, 3.08, 23.78], [-1.67, 0.28, 24.22], [-4.41, 0.34, 24.35], [-2.89, 4.78, 25.55], [-0.14, 4.93, 25.09], [0.06, 0.16, 25.7], [-4.15, 3.39, 25.71], [-0.27, 2.11, 25.8], [-2.84, 2.07, 25.98], [-4.29, 0.18, 27.31], [-4.07, 3.75, 27.64], [-6.94, 5.76, 7.1], [-7.83, 2.82, 7.17], [-5.64, 0.72, 8.78], [-8.38, 0.7, 8.72], [-8.3, 2.65, 8.94], [-6.9, 6.0, 8.96], [-8.37, 4.6, 9.14], [-5.62, 4.63, 9.15], [-7.22, 2.45, 10.48], [-9.69, 2.5, 10.48], [-6.97, 6.28, 10.97], [-9.8, 6.31, 11.04], [-8.42, 4.17, 12.19], [-5.62, 4.18, 12.13], [-5.55, 6.12, 12.39], [-9.68, 2.81, 12.41], [-5.63, 1.42, 12.62], [-8.41, 1.46, 12.7], [-9.82, 5.94, 13.78], [-7.04, 5.94, 13.79], [-9.8, 3.15, 14.34], [-7.05, 3.16, 14.35], [-5.67, 0.99, 15.47], [-8.42, 1.0, 15.47], [-8.33, 2.95, 15.73], [-6.95, 6.28, 15.73], [-8.42, 4.9, 15.99], [-5.67, 4.91, 15.99], [-7.05, 2.74, 17.11], [-9.8, 2.74, 17.12], [-7.04, 6.61, 17.67], [-9.82, 6.62, 17.68], [-8.44, 4.44, 18.79], [-5.65, 4.45, 18.8], [-5.56, 6.4, 19.06], [-9.71, 3.08, 19.06], [-5.65, 1.7, 19.32], [-8.44, 1.71, 19.32], [-9.82, 6.19, 20.43], [-7.04, 6.2, 20.44], [-9.8, 3.41, 21.0], [-7.05, 3.41, 21.01], [-5.68, 1.22, 22.12], [-8.37, 1.24, 22.12], [-8.3, 3.19, 22.38], [-6.92, 6.5, 22.4], [-8.39, 5.12, 22.69], [-5.66, 5.14, 22.65], [-7.07, 2.99, 23.79], [-9.66, 2.93, 23.83], [-7.0, 6.74, 24.41], [-9.83, 0.31, 24.23], [-8.66, 4.92, 25.87], [-5.65, 4.74, 25.61], [-5.58, 6.71, 25.83], [-9.99, 3.52, 25.68], [-5.65, 2.01, 25.92], [-8.72, 2.2, 26.31], [-1.09, 0.13, 27.4], [-10.93, 4.11, 27.26], [-2.9, 5.62, 46.63], [-4.7, 5.62, 46.65], [-1.09, 5.62, 46.65], [-5.46, 3.95, 45.78], [-0.33, 3.95, 45.78], [-8.43, 5.62, 44.76], [-6.64, 5.62, 44.91], [-10.23, 5.61, 44.91], [-2.9, 3.95, 43.91], [-4.7, 3.95, 43.91], [-1.1, 3.95, 43.91], [-5.72, 5.62, 43.03], [-0.08, 5.62, 43.03], [-8.43, 3.95, 42.13], [-6.64, 3.96, 42.11], [-10.23, 3.95, 42.11], [-2.9, 5.63, 41.19], [-4.7, 5.62, 41.19], [-1.1, 5.61, 41.19], [-5.67, 3.95, 40.26], [-0.13, 3.95, 40.26], [-8.43, 5.63, 39.33], [-6.63, 5.62, 39.34], [-10.23, 5.62, 39.34], [-2.9, 3.96, 38.4], [-4.7, 3.96, 38.4], [-1.1, 3.95, 38.4], [-5.67, 5.62, 37.47], [-0.13, 5.62, 37.47], [-8.43, 0.63, 36.54], [-6.63, 0.62, 36.55], [-10.23, 0.62, 36.55], [-2.9, 5.63, 35.61], [-4.7, 5.62, 35.61], [-1.1, 5.61, 35.61], [-5.67, 3.95, 34.68], [-0.13, 3.95, 34.68], [-8.43, 5.63, 33.75], [-6.63, 5.62, 33.76], [-10.23, 5.62, 33.76], [-2.94, 3.94, 32.79], [-4.74, 3.96, 32.79], [-1.15, 3.95, 32.88], [-5.68, 5.64, 31.84], [-0.18, 5.62, 31.93], [-8.46, 0.7, 30.95], [-6.64, 0.62, 30.87], [-10.26, 0.62, 31.14], [-2.91, 5.56, 30.1], [-4.73, 5.65, 29.95], [-1.1, 5.52, 30.07], [-5.5, 3.85, 29.13], [-10.91, 3.95, 29.27], [-8.44, 6.1, 27.77], [-6.65, 6.3, 27.51], [-9.8, 5.71, 28.86], [-2.9, 2.29, 46.63], [-4.7, 2.29, 46.65], [-1.09, 2.29, 46.65], [-5.46, 0.62, 45.78], [-0.33, 0.62, 45.78], [-8.43, 2.29, 44.76], [-6.64, 2.29, 44.91], [-10.23, 2.28, 44.91], [-2.9, 0.62, 43.91], [-4.7, 0.62, 43.91], [-1.1, 0.62, 43.91], [-5.72, 2.29, 43.03], [-0.08, 2.29, 43.03], [-8.43, 0.62, 42.13], [-6.64, 0.63, 42.11], [-10.23, 0.62, 42.11], [-2.9, 2.3, 41.19], [-4.7, 2.29, 41.19], [-1.1, 2.28, 41.19], [-5.67, 0.63, 40.26], [-0.13, 0.62, 40.26], [-8.43, 2.3, 39.33], [-6.63, 2.29, 39.34], [-10.23, 2.29, 39.34], [-2.9, 0.63, 38.4], [-4.7, 0.63, 38.4], [-1.1, 0.62, 38.4], [-5.67, 2.29, 37.47], [-0.13, 2.29, 37.47], [-8.43, 3.96, 36.54], [-6.63, 3.95, 36.55], [-10.23, 3.95, 36.55], [-2.9, 2.3, 35.61], [-4.7, 2.29, 35.61], [-1.1, 2.28, 35.61], [-5.67, 0.63, 34.68], [-0.13, 0.62, 34.68], [-8.43, 2.3, 33.75], [-6.63, 2.29, 33.76], [-10.23, 2.29, 33.76], [-2.95, 0.64, 32.81], [-4.74, 0.63, 32.79], [-1.16, 0.62, 32.88], [-5.71, 2.28, 31.88], [-0.19, 2.27, 31.93], [-8.38, 3.89, 31.09], [-6.6, 3.97, 30.91], [-10.18, 3.94, 31.19], [-2.84, 2.36, 30.23], [-4.62, 2.28, 30.08], [-1.07, 2.34, 30.06], [-5.63, 0.7, 29.0], [-11.12, 0.57, 29.14], [-8.3, 2.13, 28.44], [-6.54, 2.4, 28.37], [-10.04, 2.18, 28.71]], "largest_force_eV_per_A": 0.073}, "notes_on_the_results": {"warnings": ["The slab of PtF₄ carries a field, by which its levels are put 0.28 eV lower at the interface than in its middle. The values are less sure for that.", "Alone, the slab of PtF₄ has states deep in its gap, as a face that isn't fully reconstructed does. Its bare levels, the dipole and the work may therefore be far from a real surface's, and so may the line-up where the crystals hardly bond.", "The joined cell has next to no gap in r²SCAN, so the offsets depend on how the states there are filled.", "The joined cell has rearranged, moving an atom of F in PtF₄ by 2.4 Å, and another search could end elsewhere."]}, "run_times": ["structure search with the learned potential PET-MAD and D3 (232 atoms): 1,251 s on 16 vCPUs (AMD EPYC).", "r²SCAN+rVV10 potentials and edges of a bulk crystal in our DFT code, 2 runs (8 to 10 atoms): 4 to 12 s each on 16 vCPUs (AMD EPYC).", "HSE06 band edges of a bulk crystal in our DFT code, 2 runs (8 to 10 atoms): 6 to 19 s each on 16 vCPUs (AMD EPYC).", "r²SCAN+rVV10 relaxation of a slab in our DFT code, 3 runs (112 to 232 atoms): 196 to 2,156 s each on 16 vCPUs (Intel Xeon).", "r²SCAN+rVV10 single point of a slab in our DFT code, 3 runs (112 to 232 atoms): 77 to 422 s each on 16 vCPUs (AMD EPYC, Intel Xeon)."]}